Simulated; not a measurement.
{"formula": "RaGa2I8", "space_group": "C2/m", "property": "Bader charges", "method": {"name": "r²SCAN+rVV10, with Bader's analysis of the density", "program": "our DFT code", "known_error": "In our tests on over 100 crystals, our DFT code's and VASP's mean charges of an element differed by 0.01 e in the median, and by about 0.3 e at most, in perchlorates, where our DFT code's match a calculation with all the electrons."}, "notes": ["A Bader charge is not an oxidation state: in a salt it's usually smaller, and in an alloy it also counts how the atoms share the space.", "Our own script averages the atoms' charges, and gives any maximum of the density on a bond between two like atoms of a non-metal or metalloid to those atoms.", "The values leave out spin–orbit coupling.", "The remaining notes are on the crystal's structure and ground state.", "Nearly all the compounds of Ra from which the hull is built are copies of like elements' compounds, so a missing competing phase is likelier than usual.", "The gap of a halide in r²SCAN+rVV10 is typically 25 to 35% too narrow, by our tests.", "With spin–orbit coupling a gap in r²SCAN+rVV10 is usually too narrow, so it needn't be nearer the real one than the gap without."], "caution": "The crystal's structure or ground state is in some doubt; see the notes after the results.", "structure": {"cell": {"a": 14.551, "b": 8.069, "c": 8.725, "beta": 109}, "sites": [["Ra", "2a", 0, 0, 0], ["Ga", "4i", 0.1989, 0, 0.688], ["I", "4i", 0.1832, 0, 0.3857], ["I", "4i", 0.3836, 0, 0.8244], ["I", "8j", 0.1171, 0.2511, 0.767]], "relaxed_in": "r²SCAN+rVV10", "starting_structure": "a guess, made by putting other elements into another crystal's structure, with its cell estimated from like compounds, by learned potentials and a fit to DFT's volumes"}, "values": {"mean_charges_e": {"Ra": 1.59, "Ga": 1.06, "I": -0.46}, "mean_basin_volumes_Å3": {"Ra": 35.7, "Ga": 15.1, "I": 50.8}}, "ground_state": {"method": "r²SCAN+rVV10", "program": "our DFT code", "energy_above_hull_meV_per_atom": 22, "magnetic_order": "none"}, "notes_on_the_results": {"notes": ["The basins leave out 2% of the cell, where the density is under 0.001 electrons per bohr³.", "The remaining notes are on the crystal's structure and ground state.", "The crystal's relaxation moved far from the starting structure."]}, "run_times": {"this_property": ["Our DFT code, r²SCAN+rVV10 single point with Bader charges (11 atoms, 96 k-points): 42 s on 16 vCPUs (Intel Xeon)."]}}